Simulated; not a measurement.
{"title": "Ordered monolayers of R–C≡CH (R = dodecyl) on bare Ta(110)", "method": "Plane-wave PAW DFT in VASP 6.6.1, at 0 K with no vibrations. rev-vdW-DF2 relaxed the structures, and r²SCAN+rVV10, optB88-vdW and BEEF-vdW are single points on those. The three vdW-DFs use VASP's recommended PAW datasets at 500 eV, and r²SCAN+rVV10 harder ones at 600 eV. The single points have real-space projectors, a dipole correction and on a metal a finer mesh of k-points than the relaxations. Smearing is Gaussian, of 0.15 eV on a metal and otherwise 0.03, and energies are extrapolated to none. At each density, rigid molecules with extended chains were packed from random starts, the learned potential PET-MAD-S with D3 relaxed and varied the best of those, and DFT relaxed the lowest few. The free molecule is the lowest of up to four conformers, with its chain extended. Where a layer seemed to lie too high it had a further start, which was built from a like layer with another tail or on a like face, or came from a longer search on the potential.", "known_errors": "This kind of calculation missed our marks against measured monolayers, each of which was compared at its measured density, or else at the one with the lowest energy per molecule. For 33 layers the change of work function was off by 0.5 to 0.6 eV (69 to 87%, by the functional), mostly too negative, which is about as poor as guessing one value. Only 8 of those were measured from a clean face, and there rev-vdW-DF2 was off by 0.4 eV (56%). The tilts of 22 were off by 23° (109%), mostly too large. The thicknesses of 13 were off by 18%, and the densities of 18 by 19%, both mostly too small. The energies are unchecked. A second, harder search of 55 random layers found a packing over 0.1 eV lower for 3 of them, by up to 0.3 eV (16%). It moved their changes of work function, which depend strongly on the packing, by about 0.14 eV (12%) on average, and by up to 1.6 eV. Finer k-points moved 16 layers' energies by at most 0.02 eV (0.3% on average). The layer is a perfect crystal with at most three molecules in its cell, on a flat face. So small a cell can space the heads unevenly, which overstates a layer's crowding. A real layer has disordered chains, domains and pinholes, and may rebuild the face, as thiolates do on Cu, Ag and Au by binding adatoms. The search started from the stated form of the head, with acidic protons free to move, so another form may be lower. No barrier to forming the layer, or to its falling apart, was calculated. The energies leave out the entropy that a gas loses on binding, and any solvent, so they don't by themselves say which density forms. ", "face": {"name": "bare Ta(110)", "made": "The slab was cut from the bulk crystal, with 4 atomic layers. The lowest 2 are held at the bulk's places. It keeps the lattice constants of r²SCAN+rVV10, and was relaxed again in each layer's own cell."}, "molecule": {"formula": "C₁₄H₂₆", "smiles": "C#CCCCCCCCCCCCC", "R": "dodecyl"}, "equation": "R–C≡CH → RCC* + ½ H₂", "notation": "* marks what is on the face, and a negative energy is downhill from the clean face and the gas. A tilt is from the face's normal, and the thickness runs from the clean face's highest atom to each molecule's highest, both other than H, and is averaged over the cell's molecules. The change of work function is that of the vacuum level over the face, against that under the slab.", "layers": [{"molecules_per_nm²": 5.21, "area_per_molecule_Å²": 19.2, "molecules_in_the_cell": 2, "k_points": "5×9", "energy_of_the_equation_per_molecule_eV": {"rev-vdW-DF2": -4.75, "r²SCAN+rVV10": -5.16, "optB88-vdW": -5.0, "BEEF-vdW": -4.19}, "energy_per_area_in_rev-vdW-DF2_eV_per_nm²": -24.8, "change_of_work_function_eV": {"rev-vdW-DF2": -0.94, "r²SCAN+rVV10": -1.05, "optB88-vdW": -0.89, "BEEF-vdW": -0.83}, "work_function_of_the_clean_slab_eV": {"rev-vdW-DF2": 5.02, "r²SCAN+rVV10": 5.0, "optB88-vdW": 4.99, "BEEF-vdW": 5.01}, "tilt_of_each_tail_degrees": [21, 23], "thickness_Å": 16.1, "gauche_bonds_within_the_cell's_tails": 0, "each_molecule's_bonds_to_the_face_Å": ["C–Ta 2.03, C–Ta 2.18, C–Ta 2.22, C–Ta 2.25, C–Ta 2.34, C–Ta 2.36", "C–Ta 2.02, C–Ta 2.19, C–Ta 2.20, C–Ta 2.25, C–Ta 2.34, C–Ta 2.36"], "packings_relaxed_with_the_potential": 80, "DFT's_other_packings_above_it_eV_per_molecule": [0.13, 0.22, 0.27]}, {"molecules_per_nm²": 4.35, "area_per_molecule_Å²": 23.0, "molecules_in_the_cell": 1, "k_points": "8×10", "energy_of_the_equation_per_molecule_eV": {"rev-vdW-DF2": -4.86, "r²SCAN+rVV10": -5.26, "optB88-vdW": -5.09, "BEEF-vdW": -4.41}, "energy_per_area_in_rev-vdW-DF2_eV_per_nm²": -21.1, "change_of_work_function_eV": {"rev-vdW-DF2": -0.94, "r²SCAN+rVV10": -1.06, "optB88-vdW": -0.89, "BEEF-vdW": -0.85}, "work_function_of_the_clean_slab_eV": {"rev-vdW-DF2": 4.98, "r²SCAN+rVV10": 5.01, "optB88-vdW": 4.99, "BEEF-vdW": 5.01}, "tilt_of_each_tail_degrees": [36], "thickness_Å": 14.1, "gauche_bonds_within_the_cell's_tails": 0, "each_molecule's_bonds_to_the_face_Å": ["C–Ta 2.02, C–Ta 2.21, C–Ta 2.22, C–Ta 2.23, C–Ta 2.38, C–Ta 2.39"], "packings_relaxed_with_the_potential": 61, "DFT's_other_packings_above_it_eV_per_molecule": [0.07, 0.13]}, {"molecules_per_nm²": 3.72, "area_per_molecule_Å²": 26.8, "molecules_in_the_cell": 2, "k_points": "4×8", "energy_of_the_equation_per_molecule_eV": {"rev-vdW-DF2": -4.94, "r²SCAN+rVV10": -5.39, "optB88-vdW": -5.16, "BEEF-vdW": -4.35}, "energy_per_area_in_rev-vdW-DF2_eV_per_nm²": -18.4, "change_of_work_function_eV": {"rev-vdW-DF2": -1.01, "r²SCAN+rVV10": -1.14, "optB88-vdW": -0.97, "BEEF-vdW": -0.93}, "work_function_of_the_clean_slab_eV": {"rev-vdW-DF2": 5.06, "r²SCAN+rVV10": 5.01, "optB88-vdW": 4.99, "BEEF-vdW": 5.01}, "tilt_of_each_tail_degrees": [49, 49], "thickness_Å": 12.0, "gauche_bonds_within_the_cell's_tails": 0, "each_molecule's_bonds_to_the_face_Å": ["C–Ta 2.03, C–Ta 2.20, C–Ta 2.23, C–Ta 2.23, C–Ta 2.31, C–Ta 2.34", "C–Ta 2.03, C–Ta 2.22, C–Ta 2.22, C–Ta 2.25, C–Ta 2.37, C–Ta 2.37"], "packings_relaxed_with_the_potential": 78, "DFT's_other_packings_above_it_eV_per_molecule": [0.19]}], "between_the_densities": {"molecules_per_nm²_with_the_lowest_energy_per_molecule": {"rev-vdW-DF2": 3.72, "r²SCAN+rVV10": 3.72, "optB88-vdW": 3.72, "BEEF-vdW": 4.35}, "one_density_is_within_0.05_eV_of_the_lowest_in_every_method": false, "energy_of_each_added_molecule_eV": {"from 3.72 to 4.35 per nm²": {"rev-vdW-DF2": -4.4, "r²SCAN+rVV10": -4.5, "optB88-vdW": -4.7, "BEEF-vdW": -4.7}, "from 4.35 to 5.21 per nm²": {"rev-vdW-DF2": -4.2, "r²SCAN+rVV10": -4.7, "optB88-vdW": -4.6, "BEEF-vdW": -3.1}}, "note": "An added molecule's energy is a small difference between two layers, which magnifies their errors several times."}, "structure_of_one_layer": {"molecules_per_nm²": 4.35, "cell_Å": [[4.754, 2.689, 0.0], [-3.803, 2.689, 0.0], [0.0, 0.0, 42.0]], "atoms_Å": ["Ta 0.95 1.34 1.00 held", "Ta 1.90 2.69 3.33 held", "Ta -1.90 1.35 5.64", "Ta -0.90 2.66 8.05", "Ta 0.00 4.03 1.00 held", "Ta 0.00 0.00 3.33 held", "Ta 0.95 1.34 5.66", "Ta 1.94 2.70 7.98", "Ta -1.90 1.34 1.00 held", "Ta -0.95 2.69 3.33 held", "Ta -0.00 4.03 5.63", "Ta -0.01 -0.05 7.97", "C -2.25 3.59 9.21", "C -3.35 4.38 9.54", "C -3.66 4.69 11.01", "C -4.84 3.90 11.61", "C -5.08 4.30 13.06", "C -6.34 3.71 13.69", "C -6.55 4.16 15.13", "C -7.84 3.64 15.77", "C -8.03 4.12 17.21", "C -9.33 3.64 17.85", "C -9.51 4.13 19.28", "C -10.81 3.65 19.94", "C -10.98 4.13 21.38", "C -12.27 3.63 22.02", "H -2.75 4.47 11.60", "H -3.87 5.77 11.12", "H -5.75 4.11 11.01", "H -4.65 2.81 11.53", "H -4.20 4.03 13.68", "H -5.15 5.41 13.12", "H -7.22 3.99 13.08", "H -6.29 2.60 13.65", "H -5.68 3.84 15.75", "H -6.55 5.27 15.17", "H -8.70 3.96 15.15", "H -7.85 2.53 15.74", "H -8.00 5.23 17.23", "H -7.17 3.79 17.82", "H -9.36 2.53 17.83", "H -10.19 3.98 17.23", "H -9.49 5.24 19.30", "H -8.65 3.80 19.89", "H -11.67 3.98 19.33", "H -10.83 2.54 19.91", "H -10.96 5.24 21.39", "H -10.11 3.80 21.97", "H -13.15 3.95 21.45", "H -12.28 2.52 22.06", "H -12.38 4.00 23.05"]}, "run_times": ["rev-vdW-DF2 relaxation of a molecule in VASP, with the learned potential PET-MAD-S choosing the steps (40 atoms): 304 s on 32 vCPUs (Intel Xeon).", "single points of a molecule in VASP, in rev-vdW-DF2, optB88-vdW, BEEF-vdW (40 atoms): 408 s on 32 vCPUs (AMD EPYC).", "single points of a molecule in VASP, in r²SCAN+rVV10 (40 atoms): 608 s on 32 vCPUs (AMD EPYC).", "rev-vdW-DF2 relaxation of a molecule in VASP, with the learned potential PET-MAD-S choosing the steps (2 atoms): 160 s on 8 vCPUs (AMD EPYC).", "single points of a molecule in VASP, in rev-vdW-DF2, optB88-vdW, BEEF-vdW (2 atoms): 206 s on 8 vCPUs (AMD EPYC).", "single points of a molecule in VASP, in r²SCAN+rVV10 (2 atoms): 183 s on 8 vCPUs (AMD EPYC).", "search over packings with the learned potential PET-MAD-S and D3, 2 runs (98 to 106 atoms): 684 to 894 s each on 32 vCPUs (AMD EPYC).", "rev-vdW-DF2 relaxation in VASP, with the learned potential PET-MAD-S choosing the steps, 10 runs (51 to 106 atoms): 987 to 4,016 s each on 32 vCPUs (AMD EPYC, Intel Xeon).", "rev-vdW-DF2 relaxation in VASP, with the learned potential PET-MAD-S choosing the steps, 8 runs (12 to 28 atoms): 560 to 1,893 s each on 16 vCPUs (AMD EPYC, Intel Xeon).", "single points in VASP, in rev-vdW-DF2, optB88-vdW, BEEF-vdW, 4 runs (51 to 106 atoms): 1,477 to 4,154 s each on 32 vCPUs (AMD EPYC).", "single points in VASP, in r²SCAN+rVV10, 6 runs (12 to 106 atoms): 1,582 to 5,456 s each on 32 vCPUs (AMD EPYC).", "single points in VASP, in rev-vdW-DF2, with spin, 3 runs (51 to 106 atoms): 852 to 1,537 s each on 32 vCPUs (Intel Xeon).", "single points in VASP, in rev-vdW-DF2, optB88-vdW, BEEF-vdW, 4 runs (12 to 28 atoms): 1,809 to 4,539 s each on 16 vCPUs (AMD EPYC).", "search over packings with the learned potential PET-MAD-S and D3 (51 atoms): 326 s on 16 vCPUs (AMD EPYC)."]}